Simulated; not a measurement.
{"film": "amorphous In–Ga–Zn oxide (In:Ga:Zn = 10:1:1)", "defect": "a doubly ionised oxygen vacancy", "series": "Oxygen vacancies in whole cells of amorphous In–Ga–Zn oxides, from film to film", "method": "Plane-wave PAW DFT in our DFT code, at the one k-point (¼, ¼, ¼) and at the film's own fixed lattice. r²SCAN found the structures, with the middle of a smooth cutoff at 330 eV in the searches and then at 540 eV. HSE06, DD-PBE0 and HISS are single points at those structures, at 510 eV. DD-PBE0 has 1/ε∞ = 0.25 of exact exchange, by the film's calculated ε∞, and HISS is a double range-separated hybrid. An even number of electrons was relaxed without spin, and then tested for a lower magnetic state in r²SCAN, but not in the hybrids. \"HSE06, relaxed\" has each structure converged again in HSE06. The search alone was at the k-point (½, ½, ½). A site is named by the metals about its O in the perfect film. A vacancy's site is the O's place that is left over when all O are matched to those by the least movement. The vacancy was relaxed at every O, and again with each near O halfway into it. Further starts came from a learned potential, which relaxed nine hard shakes at every O, and annealed the 16 lowest sites for 16 ps at up to 900 K. The neutral vacancy was relaxed at every O and about the lowest ionised forms, with metals drawn together, but had no anneal of its own, which may raise the level. A neutral form counts only if it keeps its electrons, though one that gives them to the conduction band may lie lower. A minimum or a hop wasn't kept if its atoms that move over 0.5 Å (16 or more, for a neutral form) form a chain across the cell, and so join their own images. A glass can relax for good when it's disturbed. So at low or limiting minima the defect was undone and the film relaxed, and any gain of over 0.05 eV was added back there, and at each minimum that is nearer to that film than to the first. That test can miss a gain, so a low site may still owe some of its depth to one. It can also find a gain that a form hadn't taken, which puts that form too high. A vacancy's O was put back in its own place and in other holes, 24 of them for the lowest sites. Hops between those minima were then tried in rounds, the likeliest to carry the flow first, by nudged elastic bands, and each saddle was converged and relaxed down both sides. It gets the lesser of their gains, and lies no lower than either. A converged elastic band also joins its own ends, at its top, and a low one that failed to was run longer, with twice the images. A band can step over a narrow saddle or a gain, or pass through a minimum or a hop that spans the cell, and so may join its ends too low. A minimum's chain across the cell was counted from the first film. But once the search had ended, up to two refused minima of charge +2 were tested further, if they lay over 0.05 eV under the lowest and had no chain as counted from a film that had relaxed for good. Each was kept if it stayed that low after more tests for a gain, and also after allowing for its change against plain vacancies in a cell four times as large. A gain that those tests found was also added back at any kept minimum that is nearer to its film than to every earlier one. The long-range barrier is the top of the lowest way that was found from a site to its own periodic image, over the cell's lowest site, without the zero-point energy. The diffusivity D is that of one defect in equilibrium on the whole periodic network, as the mean of three axes. The search aims at the lowest way in any direction, so D is often that of one channel, which repeats from cell to cell. Rates are from harmonic transition-state theory with quantum modes and no thermal expansion, times Skodje and Truhlar's tunnelling factor for a parabolic barrier. A prefactor is one saddle's rate divided by exp(−barrier/kT), so it includes the zero-point energy, which the barrier leaves out. Every method's rate has r²SCAN's prefactor, in which any other mode within 15 cm⁻¹ of zero counts as 15. The modes are the whole cell's, at the search's settings. A site's share of the time includes its vibrations' free energy, and a rate from the lowest site counts only for that site's share. Only the sites and saddles that matter most were converged at 540 eV, and have their own hybrids and modes. The rest keep the search's energies, moved as those moved on average, though a hybrid can reorder them by a few tenths of an eV. A linear fit of ours, of the hybrids' energies to interatomic distances, then picked any further minima of charge +2 that a hybrid might put under the lowest, and up to three of those were converged too. One was passed over if it lay in another relaxed film, or if its own or a neighbour's undoing showed a gain in r²SCAN, or by that fit one of over half its depth in a hybrid. No value is the fit's. It also picked saddles to converge, where their assumed heights made a hybrid's way across seem too low or too high. A step's free energy is never taken as lower than that of either end. Where unconverged minima more than halved D in that way, the weightiest were converged too. A missed hop would make D too low, and a missed deeper site too high. A real film also has rarer and deeper sites than one cell, and other defects that trap, so fewer defects should move more slowly there. A formation energy has the Fermi level at the same method's conduction edge, with the atoms at rest, counts O from ½O₂ and H from ½H₂, and has Kumagai and Oba's correction for a charge's images, as the mean over the cell's converged structures at that charge. The level is the Fermi level at which the lowest forms that were found at the two charges tie, wherever they lie in the cell. It's counted from that edge, so one in the gap is negative. D is the vacancy's, as the net flow of O that it carries, and not a tracer's. D at the edge is for the Fermi level at the conduction edge, if the ionised vacancy freely becomes the cell's lowest neutral one, which is assumed not to move. That one's hops would raise it, and a lower neutral form would lower it. It leaves out the charge +1, and the change in vibrations between those two. In, Ga and Zn count as bonded to O within 2.65, 2.35 and 2.5 Å, and to H within 2.45, 2.2 and 2.25. A bond to O is broken or made if it passes that by 0.15 Å on both sides.", "film's_making": "The film is modelled by 7 cubic, periodic and stoichiometric cells of 177 atoms, with no surface and no hydrogen of their own. A learned potential cooled each from a melt, at 30 K/ps from 1,900 to 700 K, at no pressure. Most compositions were cooled more slowly, but those like this one then tend to crystallise. 1 more of this film's cells was dropped for beginning to crystallise. r²SCAN relaxed the cells to zero pressure, though a cube keeps a shear stress of about 1 GPa, and aged them: it put a vacancy (neutral, and +2) or a proton at each O, or a hydride beside each metal atom, relaxed, undid that and relaxed again, and kept any form that was over 0.04 eV lower with no O–O or metal–metal bond. A wider search can still find lower ones. A sputtered or ALD film isn't made so, and its structure may differ.", "known_errors": "An ionised vacancy's change fills much of so small a cell, so one cell's figures are rough. In six cells of different compositions, r²SCAN's search went on with more starts at every O, about 65% more hops and a longer anneal at 1,000 K. That found a lower way across in three, by 0.10 to 0.32 eV, and moved the barrier by 0.13 eV (root mean square; 9%) and D at 300 °C by 0.9 of a decade. In 12 cells the lowest site and the two weightiest saddles were converged again in a cell eight times as large, in r²SCAN at the lower cutoff and with no new search. The heights of 19 saddles moved by 0.27 eV (root mean square; 19% of the mean barrier), and by up to 0.8, while 5 didn't converge. None of those cells was of lowered density. A minimum that is nearer to several relaxed films than to the first takes the greatest of their gains, which may be too much. At the search's own sites every method takes r²SCAN's gain, which the lowest has in about a third of the cells. Some of a site's depth in a hybrid may be a gain of the film's that r²SCAN lacks. The remaining tests were of single hops in such films. At the full cutoff and with opposite finite differences, 12 hops' r²SCAN prefactors moved by 0.08 of a decade (root mean square; 20%), but the harmonic approximation itself wasn't tested. At the same structures, 31 r²SCAN barriers differed in VASP by 0.05 eV (root mean square; 6%). Against the RPA at the same structures, 36 barriers of defects with H were on average 12% lower in r²SCAN, and 7 to 8% in HSE06 and DD-PBE0, while HISS's scattered by 12%. For 24 of bare vacancies, the root mean square difference was 5% in HSE06 and DD-PBE0, 10% in r²SCAN and 14% in HISS.", "lab_check": "We found no measured barrier or rate that is known to be this defect's, so these values are unchecked. Models of films' anneals and transistors' drift that were built on like calculations have missed their tests against measurements.", "cell": {"name": "cell 1", "atoms": "In60 Ga6 Zn6 O105", "side_Å": 13.34, "film's_density_g/cm³": 6.57, "defects_per_cm³": "4e+20"}, "search": "771 relaxations and 630 tried hops gave 426 minima and 298 saddles that were kept. Of those, 8 sites and 16 tops were converged at 540 eV and kept, which in r²SCAN at 300 °C have 100% of the defect's time and 51% of the resistance. The main ones are given.", "lowest_sites": [{"site": "O 106 (In3)", "film's_change": {"furthest_move": "O by 2.02 Å", "move_over_0.5_Å": "24 O, 13 In, 2 Zn and 1 Ga", "bonds_broken": "19 In–O, 1 Ga–O and 2 Zn–O", "bonds_made": "18 In–O, 1 Ga–O and 1 Zn–O"}, "over_the_lowest_eV": {"r²SCAN": 0.0, "HSE06": 0.0, "DD-PBE0": 0.0, "HISS": 0.0, "HSE06, relaxed": 0.0}, "share_of_the_defect's_time_in_r²SCAN": {"100 °C": "100%", "400 °C": "99%"}, "notes": ["The site and the change that are given are counted from the first film, by which this form spans the cell. It lies nearer to a film that has itself relaxed, in which it's the vacancy of an O on In4, 4.9 Å from that site, and moves 9 atoms by over 0.5 Å. It was kept after the search had ended, so no hop from it or neutral form about it was tried, and the barrier and D take the search's way across, which wasn't sought in its own film.", "In r²SCAN at the search's settings it lies 0.38 eV (23% of the long-range barrier) under the lowest site that the search kept. Relaxed again in a cell four times as large, where its form may change, it rises by 0.15 eV (9%) against plain vacancies, which isn't included.", "Its own film has gained 0.15 eV in the search's r²SCAN, and at the higher cutoffs 0.14 eV in r²SCAN, −0.03 eV in HSE06, −0.03 eV in DD-PBE0 and −0.25 eV in HISS. Each method had its own gain added back, with HSE06's for relaxed HSE06. Where that comes to under zero, nothing was added. For D that gain is a free energy, with both films' vibrations, and is never under zero. The search's own sites lack those corrections, so their shares of the time don't quite compare, and for D at the edge the neutral form has the vibrations of the lowest of them."]}, {"site": "O 153 (In3Zn)", "film's_change": {"furthest_move": "O by 1.44 Å", "move_over_0.5_Å": "8 O and 2 In", "bonds_broken": "5 In–O and 1 Ga–O", "bonds_made": "4 In–O"}, "share_of_the_defect's_time_in_r²SCAN": {"100 °C": "0%", "400 °C": "0%"}}], "lowest_way_across_in_r²SCAN": {"steps": 23, "sites": "O 109 (In3), O 129 (In4), O 81 (In3Zn), O 106 (In3), O 105 (In3Ga), O 74 (In3), O 158 (In4), O 102 (In4), O 174 (In4), O 149 (In2GaZn), O 153 (In3Zn), O 109 (In3)"}, "limiting_steps": [{"step": "the film rearranges about the defect", "top": "a saddle", "sites": ["In4", "In4"], "O_moves_Å": 1.29, "film's_change": {"furthest_move": "O by 1.29 Å", "move_over_0.5_Å": "3 O and 1 In", "bonds_broken": "2 In–O and 1 Ga–O", "bonds_made": "4 In–O"}, "moving_O's_metals": "In at 2.13 Å (5 O), In at 2.13 Å (5 O), In at 2.50 Å (6 O)", "atoms_within_3.5_Å_of_the_moving_O_xyz": "O 0.00 0.00 0.00; In 0.20 0.21 -2.11; In -1.61 0.36 1.35; In 0.52 -1.96 1.45; O -1.54 -2.32 0.85; O -0.42 -0.60 2.82; In 0.66 2.67 1.15; In -2.21 -1.81 -1.00; O 2.39 1.49 1.19; O -3.11 -0.07 -0.18; O 2.23 -2.34 0.25; O -1.17 1.80 -2.49; O -1.58 -0.87 -2.76; O -1.64 2.45 1.63; In 3.21 -0.49 1.16", "imaginary_wavenumber_cm⁻¹": 84, "prefactor_from_r²SCAN's_lowest_site_THz": {"100 °C": 39.0, "200 °C": 29.0, "300 °C": 24.0, "400 °C": 22.0}, "share_of_the_network's_resistance_in_r²SCAN": {"100 °C": "19%", "400 °C": "17%"}}, {"step": "O moves into the vacancy", "top": "a saddle", "sites": ["In3Zn", "In3"], "film's_change": {"furthest_move": "O by 1.75 Å", "move_over_0.5_Å": "5 O and 3 In", "bonds_broken": "8 In–O and 3 Zn–O", "bonds_made": "4 In–O"}, "moving_O's_metals": "Zn at 1.96 Å (4 O), In at 2.16 Å (5 O), In at 2.41 Å (6 O), In at 2.41 Å (5 O)", "imaginary_wavenumber_cm⁻¹": 79, "prefactor_from_r²SCAN's_lowest_site_THz": {"100 °C": 3500.0, "200 °C": 3000.0, "300 °C": 2800.0, "400 °C": 2700.0}, "share_of_the_network's_resistance_in_r²SCAN": {"100 °C": "22%", "400 °C": "2%"}, "sets_the_barrier_in": ["r²SCAN", "HSE06", "DD-PBE0", "HSE06, relaxed"], "notes": ["Converging it again in HSE06 moved an atom by 0.8 Å, to another structure, so that has no value.", "Here or in a minimum beside it the film itself has relaxed for good, for which 0.09 eV, from the search, was added to every method's energy."]}, {"step": "the film rearranges about the defect", "top": "a saddle", "sites": ["In3Zn"], "O_moves_Å": 1.47, "film's_change": {"furthest_move": "O by 1.58 Å", "move_over_0.5_Å": "5 O, 1 In and 1 Zn", "bonds_broken": "3 In–O", "bonds_made": "3 In–O, 1 Ga–O and 2 Zn–O"}, "moving_O's_metals": "In at 2.06 Å (6 O), In at 2.07 Å (5 O), In at 2.13 Å (6 O)", "atoms_within_3.5_Å_of_the_moving_O_xyz": "O 0.00 0.00 0.00; In 0.71 1.27 1.46; In 1.44 -1.42 -0.43; In -1.86 -0.67 -0.80; O 2.29 -0.35 1.29; O -0.29 -2.02 -1.71; O -0.22 2.63 -0.59; O -2.71 0.75 0.50; O 0.78 -2.67 1.16; In 0.07 1.88 -2.46; O -1.44 0.44 -2.71; Zn -1.08 -2.42 1.85; O -2.41 -2.29 0.45; In -2.05 2.72 0.31", "imaginary_wavenumber_cm⁻¹": 45, "prefactor_from_r²SCAN's_lowest_site_THz": {"100 °C": 170.0, "200 °C": 150.0, "300 °C": 140.0, "400 °C": 140.0}, "share_of_the_network's_resistance_in_r²SCAN": {"100 °C": "21%", "400 °C": "12%"}, "notes": ["Here, a run in relaxed HSE06 failed."]}, {"step": "O moves into the vacancy", "top": "a saddle", "sites": ["In4", "In3Zn"], "O_moves_Å": 1.61, "film's_change": {"furthest_move": "O by 1.61 Å", "move_over_0.5_Å": "2 O and 2 In", "bonds_broken": "3 In–O", "bonds_made": "4 In–O"}, "moving_O's_metals": "In at 2.09 Å (5 O), In at 2.11 Å (5 O), In at 2.13 Å (6 O)", "imaginary_wavenumber_cm⁻¹": 68, "over_the_lowest_site_eV": {"r²SCAN": 1.88}, "prefactor_from_r²SCAN's_lowest_site_THz": {"100 °C": 1.1, "200 °C": 1.2, "300 °C": 1.4, "400 °C": 1.4}, "share_of_the_network's_resistance_in_r²SCAN": {"100 °C": "0%", "400 °C": "0%"}, "sets_the_barrier_in": ["HISS"]}], "long-range_barrier_eV": {"r²SCAN": 1.66, "HSE06": 1.76, "DD-PBE0": 1.77, "HISS": 1.53, "HSE06, relaxed": 1.77}, "its_range_across_methods": {"eV": 0.24, "percent_of_their_mean": 14}, "that_barrier_plus_the_lowest_site's_formation_energy_eV": {"r²SCAN": 2.67, "HSE06": 2.82, "DD-PBE0": 3.45, "HISS": 3.8, "HSE06, relaxed": 2.89}, "plainly_relaxed_vacancies_over_the_lowest_site_in_r²SCAN_eV": {"least": 0.4, "median": 1.6}, "level_(+2/0)_between_the_lowest_forms,_from_the_conduction_edge_eV": {"r²SCAN": 0.84, "HSE06": 0.71, "DD-PBE0": 0.41, "HISS": 0.33, "HSE06, relaxed": 0.67}, "diffusivity": {"100 °C": {"log10_of_D_in_cm²/s": {"r²SCAN": -21.8, "HSE06": -24.1, "DD-PBE0": -24.2, "HISS": -25.2, "HSE06, relaxed": -24.3}, "range_in_decades": 3.4, "log10_of_D_at_the_edge": "the same"}, "200 °C": {"log10_of_D_in_cm²/s": {"r²SCAN": -17.4, "HSE06": -19.1, "DD-PBE0": -19.1, "HISS": -20.5, "HSE06, relaxed": -19.2}, "range_in_decades": 3.1, "log10_of_D_at_the_edge": "the same"}, "300 °C": {"log10_of_D_in_cm²/s": {"r²SCAN": -14.5, "HSE06": -15.8, "DD-PBE0": -15.8, "HISS": -17.3, "HSE06, relaxed": -15.8}, "range_in_decades": 2.8, "log10_of_D_at_the_edge": "the same"}, "400 °C": {"log10_of_D_in_cm²/s": {"r²SCAN": -12.4, "HSE06": -13.4, "DD-PBE0": -13.5, "HISS": -14.8, "HSE06, relaxed": -13.5}, "range_in_decades": 2.3, "log10_of_D_at_the_edge": "the same"}}, "Arrhenius_fit_of_D": {"activation_energy_eV": {"r²SCAN": 1.55, "HSE06": 1.78, "DD-PBE0": 1.79, "HISS": 1.72, "HSE06, relaxed": 1.8}, "log10_of_D0_in_cm²/s": {"r²SCAN": -0.9, "HSE06": -0.1, "DD-PBE0": -0.1, "HISS": -2.1, "HSE06, relaxed": 0.0}}, "notes": ["The defect was undone at 57 minima of charge +2, and gains of up to 0.15 eV were added back at 26 of all 426.", "The closing checks raised the way's top by 0.09 eV in r²SCAN, and no other way was tried after that.", "In relaxed HSE06 the barrier rests on a top that has only its HSE06 single point, moved as the others' were.", "At 2 of the converged sites and tops the run in relaxed HSE06 failed or moved away, so the HSE06 single point stands in, plus the others' mean change on relaxing.", "In r²SCAN the level rests on a shallow neutral vacancy, whose electrons the band would probably take in a larger cell."], "run_times": ["rough r²SCAN relaxations of a search, in our DFT code, 58 runs (177 atoms): 41 to 1,647 s each on 8 vCPUs (AMD EPYC, Intel Xeon).", "rough r²SCAN searches for saddles, from guesses or nudged elastic bands, with their descents, in our DFT code, 210 runs (176 atoms): 34 to 219 s each on one H200.", "rough r²SCAN relaxations of a search, in our DFT code, 179 runs (177 atoms): 8 to 41 s each on one H200.", "rough r²SCAN nudged elastic bands with twice the images, and their saddles and descents, in our DFT code, 2 runs (176 atoms): 62 to 68 s each on one H200.", "rough r²SCAN relaxations of a search, in our DFT code, 15 runs (177 atoms): 74 to 1,906 s each on 4 vCPUs (AMD EPYC, Intel Xeon).", "rough r²SCAN relaxations in a cell four times as large, in our DFT code, 6 runs (707 to 708 atoms): 156 to 1,523 s each on 16 vCPUs (AMD EPYC, Intel Xeon).", "r²SCAN relaxation and single point, in our DFT code, 7 runs (176 atoms): 12 to 23 s each on one H200.", "single points in HSE06, DD-PBE0, HISS, with the search for lower states, in our DFT code, 18 runs (176 atoms): 38 to 63 s each on one H200.", "HSE06 relaxation and single point, in our DFT code, 7 runs (176 atoms): 20 to 40 s each on one H200.", "the whole cell's rough r²SCAN force constants, by finite differences, in our DFT code, 18 runs (176 atoms): 133 to 232 s each on one H200.", "r²SCAN saddle search and single point, in our DFT code, 11 runs (176 atoms): 13 to 25 s each on one H200.", "HSE06 saddle search and single point, in our DFT code, 10 runs (176 atoms): 31 to 85 s each on one H200.", "the molecule O₂ in each method, in our DFT code (2 atoms): 82 s on one H200.", "r²SCAN relaxation and single point, in our DFT code, 2 runs (176 to 177 atoms): 396 to 443 s each on 8 vCPUs (Intel Xeon).", "single points in HSE06, DD-PBE0, HISS, with the search for lower states, in our DFT code, 7 runs (176 to 177 atoms): 42 to 59 s each on one H100.", "HSE06 relaxation and single point, in our DFT code (176 atoms): 27 s on one H100.", "the whole cell's rough r²SCAN force constants, by finite differences, in our DFT code, 8 runs (176 to 177 atoms): 153 to 183 s each on one H100.", "r²SCAN saddle search and single point, in our DFT code, 5 runs (176 atoms): 323 to 553 s each on 8 vCPUs (AMD EPYC, Intel Xeon).", "HSE06 saddle search and single point, in our DFT code, 5 runs (176 atoms): 35 to 60 s each on one H100."]}